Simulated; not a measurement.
{"series": "Solutes and the host's own atoms diffusing along the Σ5 (210)[001] symmetric tilt boundary of Ni (fcc)", "what_changes": "the moving element", "about": "These values are gathered from the members' own records, and the series may have further members that aren't given here. A pair of members is compared in the methods that have both. The methods disagree on it if two put it in opposite orders, each by more than any stated margin, and it's otherwise too close to tell if one is within that margin. Signs are counted likewise. A percentage is null where the mean size is within the margin. Agreement between methods doesn't show that they're right.", "quantities": [{"quantity": "activation energy in the easiest direction, in eV", "methods_and_checks": ["Each activation energy counts from the lowest state in its own cell, so a boundary that binds the mover can have a higher one than the crystal and still carry more. H, B, C, N and O were made to travel only as interstitials. This sort missed its lab check, of activation energies in metals. Differences between guests in one metal were off by 0.41 eV, or 148% of their measured size. Differences between metals' self-diffusion were off by 0.50 eV, or 54% of their measured size. Most guests' measurements are of the triple product, which includes segregation, and were compared with the route's top over the guest in the perfect crystal. The median of three of our higher-energy boundaries stood for a polycrystal. Each was taken in its easiest direction, though a real polycrystal needs the harder ones too."], "members": [{"member": "H"}, {"member": "B"}, {"member": "C"}, {"member": "P"}, {"member": "S"}, {"member": "Cr"}, {"member": "Ni's own atoms"}, {"member": "Cu"}, {"member": "Ag"}, {"member": "In"}, {"member": "Sn"}, {"member": "Au"}]}, {"quantity": "segregation energy of the lowest state, in eV (negative where it's bound)", "methods_and_checks": ["Each activation energy counts from the lowest state in its own cell, so a boundary that binds the mover can have a higher one than the crystal and still carry more. H, B, C, N and O were made to travel only as interstitials. This sort missed its lab check, of activation energies in metals. Differences between guests in one metal were off by 0.41 eV, or 148% of their measured size. Differences between metals' self-diffusion were off by 0.50 eV, or 54% of their measured size. Most guests' measurements are of the triple product, which includes segregation, and were compared with the route's top over the guest in the perfect crystal. The median of three of our higher-energy boundaries stood for a polycrystal. Each was taken in its easiest direction, though a real polycrystal needs the harder ones too."], "members": [{"member": "H"}, {"member": "B"}, {"member": "C"}, {"member": "P"}, {"member": "S"}, {"member": "Cr"}, {"member": "Cu"}, {"member": "Ag"}, {"member": "In"}, {"member": "Sn"}, {"member": "Au"}]}, {"quantity": "activation energy in the easiest direction less the perfect crystal's, in eV", "methods_and_checks": ["Each activation energy counts from the lowest state in its own cell, so a boundary that binds the mover can have a higher one than the crystal and still carry more. H, B, C, N and O were made to travel only as interstitials. This sort missed its lab check, of activation energies in metals. Differences between guests in one metal were off by 0.41 eV, or 148% of their measured size. Differences between metals' self-diffusion were off by 0.50 eV, or 54% of their measured size. Most guests' measurements are of the triple product, which includes segregation, and were compared with the route's top over the guest in the perfect crystal. The median of three of our higher-energy boundaries stood for a polycrystal. Each was taken in its easiest direction, though a real polycrystal needs the harder ones too."], "members": [{"member": "H"}, {"member": "B"}, {"member": "C"}, {"member": "P"}, {"member": "S"}, {"member": "Cr"}, {"member": "Ni's own atoms"}, {"member": "Cu"}, {"member": "Ag"}, {"member": "In"}, {"member": "Sn"}, {"member": "Au"}]}, {"quantity": "activation energy of that mover's dilute flux in the easiest direction less the perfect crystal's, in eV (with the segregation energy counted)", "methods_and_checks": ["Each activation energy counts from the lowest state in its own cell, so a boundary that binds the mover can have a higher one than the crystal and still carry more. H, B, C, N and O were made to travel only as interstitials. This sort missed its lab check, of activation energies in metals. Differences between guests in one metal were off by 0.41 eV, or 148% of their measured size. Differences between metals' self-diffusion were off by 0.50 eV, or 54% of their measured size. Most guests' measurements are of the triple product, which includes segregation, and were compared with the route's top over the guest in the perfect crystal. The median of three of our higher-energy boundaries stood for a polycrystal. Each was taken in its easiest direction, though a real polycrystal needs the harder ones too."], "members": [{"member": "H"}, {"member": "B"}, {"member": "C"}, {"member": "P"}, {"member": "S"}, {"member": "Cr"}, {"member": "Cu"}, {"member": "Ag"}, {"member": "In"}, {"member": "Sn"}, {"member": "Au"}]}]}